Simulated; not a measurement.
{"material": "amorphous Sb₂₁Si₅Se₇₄", "family": "chalcogenide glasses", "design": {"Ge": 0, "As": 0, "Sb": 21, "Si": 5, "Ga": 0, "chalcogens": {"Se": 100}}, "nominal_atomic_percent": {"Sb": 21, "Si": 5, "Se": 74.0}, "method": "One small cell of this glass. Two learned potentials were used, both NEPs fitted to r²SCAN-D3. The second is the first, fitted further with 1,739 structures of Sb with S, Se or Te. The second quenched this cell from the melt, at the density of its own larger glasses. The first's quench, which is also among the runs, only gave the glass's own record its density. r²SCAN-D3 in the DFT code relaxed the atoms without spin, with the volume held, and HSE06 was run on the result. A gap lies between a cell's highest filled and lowest empty levels at Γ. The gap without tail states leaves about four orbitals per hundred atoms out of each band. The formation energy is from the elements' crystals, with no correction. The quench is many orders of magnitude faster than any real melt's, and the glass has no hydrogen or pores, so a deposited film may be denser or lighter. This composition may crystallise or unmix when it is really melted. The potentials' structures are approximate, which can leave the gaps a little too narrow, and the second's haven't been compared with measurements. No glass with Sb and without Ge was compared with measurements.", "check_against_measurements": "None of these values has been checked against measurements.", "atoms_in_the_cell": {"Sb": 18, "Se": 61, "Si": 4}, "shows_crystalline_order": false, "formation_energy_ev_per_atom": -0.136, "r2scan_gap_ev": null, "r2scan_gap_without_tail_states_ev": 1.687, "hse06_gap_ev": null, "hse06_gap_without_tail_states_ev": 2.198, "relaxation": {"converged": true, "largest_force_left_ev_per_angstrom": 0.044}, "structure_from_the_learned_potential": {"cubic_cell_side_angstrom": 13.718, "positions_angstrom": {"Sb": [[0.347, 8.791, 11.88], [2.809, 7.427, 4.889], [3.081, 11.675, 4.476], [10.797, 2.905, 3.128], [11.779, 9.506, 7.327], [11.71, 7.622, 1.665], [2.19, 3.09, 4.962], [4.674, 3.671, 13.247], [12.166, 12.684, 2.21], [5.475, 1.594, 8.782], [1.197, 8.034, 8.21], [2.303, 3.604, 10.448], [6.993, 9.755, 11.222], [0.514, 4.522, 1.04], [7.026, 2.474, 2.707], [10.887, 6.444, 11.672], [10.195, 12.958, 5.952], [2.359, 1.035, 1.426]], "Se": [[7.78, 0.06, 3.389], [7.762, 1.773, 7.541], [8.305, 5.316, 0.481], [2.052, 13.602, 9.458], [11.692, 5.155, 0.703], [4.061, 9.441, 1.694], [5.06, 12.201, 7.761], [13.713, 13.089, 10.472], [4.44, 11.691, 2.26], [12.162, 11.327, 5.531], [8.33, 2.934, 0.427], [3.488, 1.791, 11.909], [10.598, 0.441, 0.688], [13.672, 2.076, 1.744], [8.153, 9.901, 4.943], [12.884, 11.238, 0.041], [11.684, 0.885, 4.555], [4.982, 11.312, 11.863], [3.454, 10.537, 10.271], [0.017, 10.248, 8.91], [1.909, 0.257, 3.895], [0.966, 2.361, 7.169], [9.795, 5.066, 7.415], [6.262, 6.164, 6.093], [9.677, 8.101, 4.907], [4.724, 2.698, 5.643], [5.337, 4.247, 9.065], [1.393, 0.058, 7.216], [8.747, 11.359, 12.338], [13.643, 0.924, 12.238], [5.286, 12.93, 5.571], [10.056, 11.144, 2.496], [10.079, 13.372, 9.717], [6.8, 0.952, 10.938], [3.245, 9.025, 6.867], [7.061, 9.353, 6.966], [7.327, 12.424, 0.149], [3.001, 5.386, 12.225], [2.597, 5.375, 6.675], [0.819, 10.15, 3.445], [6.535, 8.102, 13.212], [1.058, 7.845, 0.541], [11.38, 0.471, 7.951], [7.249, 11.343, 8.15], [7.188, 6.062, 12.239], [8.614, 3.509, 4.439], [9.294, 7.248, 2.749], [0.235, 5.436, 3.549], [8.374, 6.402, 8.7], [13.224, 7.613, 6.274], [3.509, 3.361, 1.891], [13.403, 6.446, 10.937], [13.564, 3.106, 11.361], [1.495, 11.603, 0.081], [12.048, 4.616, 4.702], [9.772, 7.979, 9.719], [10.867, 8.604, 13.111], [9.5, 3.194, 10.661], [5.188, 6.697, 4.082], [11.04, 3.946, 9.046], [2.88, 8.428, 11.164]], "Si": [[8.581, 1.387, 9.621], [1.815, 9.802, 1.467], [4.78, 4.617, 6.871], [8.966, 12.939, 1.648]]}}, "structure_relaxed_by_dft": {"cubic_cell_side_angstrom": 13.718, "positions_angstrom": {"Sb": [[0.301, 8.741, 11.866], [2.855, 7.596, 4.869], [3.401, 11.841, 4.533], [11.081, 2.766, 3.249], [11.717, 9.416, 7.267], [11.581, 7.457, 1.939], [2.534, 3.073, 4.816], [4.803, 3.516, 12.798], [12.478, 12.561, 2.044], [5.383, 1.723, 8.793], [1.185, 7.803, 8.195], [1.961, 3.875, 10.565], [6.788, 9.574, 11.187], [0.512, 4.569, 1.17], [7.281, 2.573, 2.843], [10.703, 6.459, 11.836], [10.36, 13.171, 5.888], [2.492, 0.93, 1.183]], "Se": [[7.58, 13.685, 3.038], [7.706, 1.657, 7.609], [7.907, 5.35, 0.928], [1.928, 13.351, 9.127], [11.705, 5.058, 0.834], [3.755, 9.258, 1.823], [5.056, 12.454, 7.739], [13.595, 13.167, 10.302], [4.661, 11.386, 2.316], [12.351, 11.48, 5.893], [8.685, 3.085, 0.694], [3.272, 1.825, 11.524], [10.595, 0.469, 0.62], [0.119, 2.011, 1.558], [8.28, 10.097, 4.994], [12.866, 11.382, 13.443], [12.172, 0.784, 4.618], [4.826, 11.118, 11.989], [3.38, 10.459, 10.269], [13.68, 9.952, 8.98], [2.198, 0.353, 3.757], [1.175, 2.497, 6.944], [9.437, 5.372, 7.682], [6.352, 6.275, 6.033], [9.655, 8.172, 5.045], [5.03, 2.704, 5.737], [5.383, 4.469, 9.035], [1.175, 0.125, 6.993], [8.651, 11.176, 12.035], [13.638, 0.882, 12.143], [5.561, 12.973, 5.506], [10.299, 11.172, 2.53], [10.089, 13.373, 9.698], [6.662, 0.892, 10.96], [3.286, 8.954, 7.006], [6.87, 9.526, 6.816], [7.434, 12.191, 0.086], [3.035, 5.366, 12.396], [2.712, 5.366, 6.42], [0.49, 10.461, 3.292], [6.215, 7.943, 13.179], [0.903, 7.788, 0.608], [11.163, 0.83, 7.931], [7.101, 11.335, 8.246], [7.334, 6.017, 12.375], [9.008, 3.148, 4.717], [9.142, 7.146, 2.949], [0.387, 5.205, 3.751], [8.221, 6.766, 9.101], [13.232, 7.685, 6.131], [4.029, 2.978, 1.565], [13.241, 6.45, 10.926], [13.32, 3.129, 11.531], [1.515, 11.409, 13.523], [11.952, 4.807, 4.634], [9.811, 8.223, 10.044], [10.727, 8.485, 13.423], [9.246, 3.228, 10.717], [5.261, 6.981, 4.072], [10.783, 4.207, 9.229], [2.747, 8.278, 10.902]], "Si": [[8.506, 1.295, 9.691], [1.546, 9.803, 1.463], [4.927, 4.694, 6.843], [9.087, 12.829, 1.511]]}}, "notes_on_the_results": {"why_null": "Values of r2scan_gap_ev and hse06_gap_ev that aren't known to be sound are left out."}, "run_times": ["the first learned potential's quench at 0.5 K/ps in LAMMPS, 4 melts to a run, 4 runs (400 atoms): 4,707 to 5,686 s each on 4 vCPUs (AMD EPYC).", "the second learned potential's quench at 0.5 K/ps in LAMMPS, 16 melts to a run: 4,689 s on 16 vCPUs (Intel Xeon).", "the second learned potential's quench of small cells in LAMMPS, 6 cells to a run: 188 s on 8 vCPUs (AMD EPYC).", "r²SCAN-D3 relaxation of the atoms in the DFT code, 6 cells to a run: 624 s on 16 vCPUs (Intel Xeon).", "HSE06 single point, 6 cells to a run: 381 s on 16 vCPUs (Intel Xeon).", "r²SCAN-D3 single point, 6 cells to a run: 61 s on 16 vCPUs (Intel Xeon)."]}